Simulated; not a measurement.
{"formula": "La3AlVSe7", "space_group": "P6_3", "property": "phonon spectrum", "method": {"name": "harmonic phonons by finite displacements in r²SCAN+rVV10", "program": "The DFT code for the forces and phonopy 4.13 for the interpolation, with our own scripts for the force constants and sums", "known_error": "In our tests of r²SCAN on magnetic insulators, mostly with a U, the highest optical frequency at Γ, without any longitudinal shift, was typically 1% from the measured one and at worst 35% (17 crystals), and the entropy, which lacks the spins' part, up to 22% too low (4)."}, "notes": ["The force constants are from frozen waves at 4 distinct wavevectors, on a superlattice that is at least 12 Å across.", "The LO–TO splitting is from Born charges and ε∞ found by perturbation theory with PBEsol+U, on the crystal as relaxed in PBEsol+U, with a U of 2.4 eV on V, so the longitudinal modes and the highest frequency are less sure than the rest.", "The optical frequencies at Γ are without the shift of the longitudinal modes.", "The sums over the modes are given whether or not the crystal survives to each temperature, and leave out anharmonicity, thermal expansion and the spins' part.", "An instability between the calculated wavevectors could be missed, as could a weak one to a uniform strain.", "The Debye temperature is that of a Debye spectrum with the same mean frequency, and can lie far from the usual one, which rests on the sound waves.", "The dispersion's lines are in the reciprocal axes of the conventional cell, and run from Γ up to the wave that doubles the primitive cell. A point with * is interpolated, which is least sure for the lowest branches, and can make a real mode imaginary. At ζ = 0 the longitudinal modes have their shift for that direction.", "The remaining notes are on the crystal's structure and ground state.", "Without a U, the gap in r²SCAN+rVV10 of a compound with moments on an open d shell can be several times too narrow.", "r²SCAN+rVV10 can choose the wrong magnetic order, or give one to a crystal that really has none."], "values": {"has_imaginary_modes": false, "highest_frequency_cm-1": 398, "optical_frequencies_at_gamma_cm-1": [39, 61, 61, 65, 66, 66, 73, 73, 74, 78, 87, 87, 88, 88, 93, 93, 103, 103, 106, 106, 113, 114, 116, 118, 118, 126, 129, 132, 132, 134, 134, 139, 139, 142, 142, 146, 146, 146, 147, 152, 152, 154, 161, 161, 161, 163, 166, 168, 168, 174, 174, 177, 177, 177, 181, 206, 206, 208, 208, 209, 223, 228, 228, 349, 349, 361, 361, 383, 389], "highest_longitudinal_frequency_at_gamma_cm-1": 393, "frequencies_at_zone_boundary_cm-1": {"M": [33, 35, 40, 44, 59, 60, 62, 64, 67, 70, 74, 78, 79, 80, 82, 83, 89, 92, 92, 104, 107, 109, 109, 115, 116, 116, 117, 121, 122, 125, 125, 131, 132, 133, 135, 138, 141, 142, 143, 147, 147, 149, 150, 150, 157, 158, 160, 160, 164, 168, 169, 171, 173, 176, 178, 184, 191, 198, 206, 207, 208, 209, 211, 221, 228, 231, 349, 357, 361, 362, 385, 387], "A": [44, 44, 48, 48, 56, 56, 57, 57, 60, 60, 77, 77, 93, 93, 93, 93, 97, 97, 98, 98, 99, 99, 107, 107, 110, 110, 110, 110, 118, 118, 128, 128, 131, 131, 140, 140, 146, 146, 149, 149, 151, 151, 154, 154, 160, 160, 161, 161, 166, 166, 167, 167, 174, 174, 175, 175, 181, 181, 210, 210, 218, 218, 218, 218, 222, 222, 355, 355, 356, 356, 398, 398], "L": [45, 45, 48, 48, 58, 58, 61, 61, 69, 69, 75, 75, 83, 83, 91, 91, 96, 96, 98, 98, 101, 101, 106, 106, 109, 109, 115, 115, 124, 124, 129, 129, 131, 131, 139, 139, 141, 141, 144, 144, 150, 150, 152, 152, 160, 160, 161, 161, 164, 164, 168, 168, 172, 172, 180, 180, 187, 187, 210, 210, 218, 218, 218, 218, 220, 220, 356, 356, 356, 356, 396, 396]}, "dispersion_cm-1": {"(ζ, 0, 0)": {"ζ = 0": [0, 0, 0, 39, 61, 61, 65, 66, 66, 73, 73, 74, 78, 87, 87, 88, 88, 93, 96, 103, 103, 106, 112, 113, 114, 116, 118, 118, 126, 129, 132, 133, 134, 134, 139, 141, 142, 142, 146, 146, 147, 147, 152, 152, 154, 161, 161, 161, 163, 166, 169, 172, 174, 177, 177, 177, 181, 202, 206, 206, 208, 208, 209, 223, 228, 231, 349, 358, 361, 361, 383, 389], "ζ = 1/4*": [21, 22, 32, 43, 59, 60, 60, 63, 68, 72, 73, 75, 77, 83, 86, 87, 91, 91, 93, 104, 105, 106, 111, 114, 116, 117, 118, 119, 120, 128, 130, 131, 133, 135, 137, 139, 140, 142, 144, 146, 147, 148, 151, 152, 156, 159, 160, 162, 164, 167, 169, 172, 174, 176, 178, 180, 186, 200, 206, 207, 208, 209, 209, 222, 228, 231, 349, 357, 361, 361, 383, 388], "ζ = 1/2": [33, 35, 40, 44, 59, 60, 62, 64, 67, 70, 74, 78, 79, 80, 82, 83, 89, 92, 92, 104, 107, 109, 109, 115, 116, 116, 117, 121, 122, 125, 125, 131, 132, 133, 135, 138, 141, 142, 143, 147, 147, 149, 150, 150, 157, 158, 160, 160, 164, 168, 169, 171, 173, 176, 178, 184, 191, 198, 206, 207, 208, 209, 211, 221, 228, 231, 349, 357, 361, 362, 385, 387]}, "(ζ, ζ, 0)": {"ζ = 0": [0, 0, 0, 39, 61, 61, 65, 66, 66, 73, 73, 74, 78, 87, 87, 88, 88, 93, 96, 103, 103, 106, 112, 113, 114, 116, 118, 118, 126, 129, 132, 133, 134, 134, 139, 141, 142, 142, 146, 146, 147, 147, 152, 152, 154, 161, 161, 161, 163, 166, 169, 172, 174, 177, 177, 177, 181, 202, 206, 206, 208, 208, 209, 223, 228, 231, 349, 358, 361, 361, 383, 389], "ζ = 1/3*": [34, 44, 46, 46, 53, 53, 64, 64, 67, 72, 72, 73, 79, 83, 85, 85, 90, 90, 90, 107, 107, 108, 111, 111, 113, 117, 118, 118, 124, 124, 129, 129, 129, 135, 136, 136, 140, 140, 145, 148, 148, 148, 150, 150, 156, 159, 162, 162, 162, 169, 170, 170, 172, 177, 177, 188, 188, 198, 207, 207, 207, 210, 210, 220, 230, 230, 350, 358, 358, 363, 385, 385], "ζ = 1/2": [33, 35, 40, 44, 59, 60, 62, 64, 67, 70, 74, 78, 79, 80, 82, 83, 89, 92, 92, 104, 107, 109, 109, 115, 116, 116, 117, 121, 122, 125, 125, 131, 132, 133, 135, 138, 141, 142, 143, 147, 147, 149, 150, 150, 157, 158, 160, 160, 164, 168, 169, 171, 173, 176, 178, 184, 191, 198, 206, 207, 208, 209, 211, 221, 228, 231, 349, 357, 361, 362, 385, 387]}, "(0, 0, ζ)": {"ζ = 0": [0, 0, 0, 39, 61, 61, 65, 66, 66, 73, 73, 78, 79, 87, 87, 88, 88, 93, 93, 103, 103, 106, 106, 113, 116, 118, 118, 121, 126, 132, 132, 134, 134, 139, 139, 142, 142, 142, 146, 146, 146, 150, 152, 152, 155, 161, 161, 161, 163, 166, 169, 169, 174, 174, 177, 177, 177, 184, 206, 208, 208, 209, 219, 223, 228, 228, 349, 349, 361, 361, 389, 393], "ζ = 1/4*": [29, 31, 44, 48, 54, 55, 57, 63, 64, 66, 69, 77, 86, 88, 89, 90, 92, 95, 98, 103, 104, 105, 106, 110, 111, 112, 116, 118, 121, 125, 127, 130, 135, 137, 138, 141, 141, 141, 144, 146, 151, 152, 153, 154, 156, 159, 160, 162, 165, 167, 167, 169, 174, 176, 177, 178, 178, 180, 208, 210, 211, 211, 220, 223, 225, 225, 351, 351, 359, 359, 393, 396], "ζ = 1/2": [44, 44, 48, 48, 56, 56, 57, 57, 60, 60, 77, 77, 93, 93, 93, 93, 97, 97, 98, 98, 99, 99, 107, 107, 110, 110, 110, 110, 118, 118, 128, 128, 131, 131, 140, 140, 146, 146, 149, 149, 151, 151, 154, 154, 160, 160, 161, 161, 166, 166, 167, 167, 174, 174, 175, 175, 181, 181, 210, 210, 218, 218, 218, 218, 222, 222, 355, 355, 356, 356, 398, 398]}}, "density_of_states": {"bin_width_cm-1": 20, "percent_of_modes": [0, 2, 7, 9, 9, 12, 11, 15, 12, 4, 7, 4, 0, 0, 0, 0, 0, 5, 1, 3]}, "mean_frequency_cm-1": 151, "mean_frequency_by_element_cm-1": {"La": 104, "Al": 321, "V": 190, "Se": 140}, "debye_temperature_of_the_mean_frequency_K": 289, "widest_gap_cm-1": 118, "branch_groups": [{"branches": 66, "range_cm-1": [0, 231], "kinetic_energy_percent": {"Se": 62, "La": 27}}, {"branches": 4, "range_cm-1": [349, 363], "kinetic_energy_percent": {"Al": 81, "Se": 19}}, {"branches": 2, "range_cm-1": [383, 398], "kinetic_energy_percent": {"Al": 84, "Se": 15}}], "zero_point_energy_meV_per_atom": 28.0, "vibrational_free_energy_meV_per_atom": {"50 K": 27, "100 K": 22, "200 K": 0, "298 K": -33, "600 K": -178, "1000 K": -431}, "vibrational_entropy_J_per_K_mol_atoms": {"50 K": 4.8, "100 K": 14.0, "200 K": 27.9, "298 K": 37.1, "600 K": 54.0, "1000 K": 66.6}, "isochoric_heat_capacity_J_per_K_mol_atoms": {"50 K": 9.0, "100 K": 17.2, "200 K": 22.3, "298 K": 23.6, "600 K": 24.6, "1000 K": 24.8}, "isochoric_specific_heat_at_298_K_J_per_g_K": 0.271, "mean_on_site_force_constant_N_per_m": {"La": 107, "Al": 181, "V": 116, "Se": 107}, "rms_displacement_along_one_axis_at_298_K_Å": {"La": 0.099, "Al": 0.098, "V": 0.09, "Se": 0.096}, "rms_displacement_along_one_axis_at_0_K_Å": {"La": 0.038, "Al": 0.051, "V": 0.045, "Se": 0.043}, "rms_displacement_by_axis_at_298_K_Å": {"La": {"c": 0.104, "perpendicular to c": 0.096}, "Al": {"c": 0.087, "perpendicular to c": 0.103}, "V": {"c": 0.093, "perpendicular to c": 0.088}, "Se": {"c": 0.097, "perpendicular to c": 0.096}}}, "structure": {"cell": {"a": 10.468, "c": 6.445}, "sites": [["La", "6c", 0.1544, 0.3759, 0], ["Al", "2b", "1/3", "2/3", 0.4177], ["V", "2a", 0, 0, 0.315], ["Se", "2b", "1/3", "2/3", 0.7826], ["Se", "6c", 0.098, 0.2341, 0.5666], ["Se", "6c", 0.0915, 0.5684, 0.2777]], "relaxed_in": "r²SCAN+rVV10", "starting_structure": "a guess, made by putting other elements into another crystal's structure, and relaxing or resizing it with learned potentials"}, "ground_state": {"method": "r²SCAN+rVV10", "program": "dft", "energy_above_hull_meV_per_atom": 0, "magnetic_order": "antiferromagnetic"}, "notes_on_the_results": {"notes": ["The zone's boundary is listed only where a wave doubles the cell. The softest mode there has 55% of its kinetic energy on La and 42% on Se, and moves the atoms mostly perpendicular to c. La moves furthest.", "The forces are those of its calculated antiferromagnetic order at 0 K."]}, "run_times": {"this_property": ["r²SCAN+rVV10 single point, 109 runs (spin-polarised): from 51 s (24 atoms, 72 k-points) to 5.4 min (48 atoms, 36 k-points) on 16 vCPUs, summing to 6.1 h.", "PBEsol+U single point (24 atoms, 36 k-points, spin-polarised): 72 s on 4 vCPUs (AMD EPYC).", "PBEsol+U single point (24 atoms, 96 k-points, spin-polarised): 36 s on 16 vCPUs (AMD EPYC).", "PBEsol+U relaxation (24 atoms, 36 k-points, spin-polarised, 6 steps): 40 s on 16 vCPUs (AMD EPYC).", "PBEsol+U single point with band energies, 3 runs (24 atoms, 96 k-points, spin-polarised): from 58 s (bands at 32 k-points) to 2.0 min (bands at 84 k-points) on 16 vCPUs (AMD EPYC), summing to 4.9 min.", "PBEsol+U DFPT permittivity and Born charges with their ground state (24 atoms, 45 k-points, further k-points of its own for the field's response, spin-polarised): 3.4 min on 16 vCPUs (AMD EPYC).", "phonopy, phonon spectrum and thermal properties from given force constants (24 atoms): 5 s on 4 vCPUs (AMD EPYC).", "phonopy, phonon density of states from given force constants (24 atoms): 3 s on 4 vCPUs (AMD EPYC).", "phonopy, phonon dispersion from given force constants (24 atoms): 2 s on 4 vCPUs (AMD EPYC).", "Together these used 100 vCPU-hours."]}}